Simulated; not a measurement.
{"film": "amorphous Ga–Zn oxide (Ga:Zn = 2:1)", "defect": "an oxygen vacancy", "series": "Oxygen vacancies in amorphous Ga–Zn oxide (Ga:Zn = 2:1), from site to site", "method": "Plane-wave PAW DFT in our DFT code, at the one k-point (¼, ¼, ¼) and at the film's own fixed lattice. r²SCAN found the structures, with the middle of a smooth cutoff at 330 eV in the searches and then at 540 eV. HSE06, DD-PBE0 and HISS are single points at those structures, at 510 eV. DD-PBE0 has 1/ε∞ = 0.313 of exact exchange, by the film's calculated ε∞, and HISS is a double range-separated hybrid. An even number of electrons was relaxed without spin, and then tested for a lower magnetic state in r²SCAN, but in the hybrids only at saddles with a narrow gap. \"HSE06, relaxed\" is no single point, but has each structure converged again in HSE06. At each charge DFT relaxed starting structures about the site, and for a full shell that stayed there a learned potential proposed more. The lowest form at the site was taken, which needn't be the lowest in the cell. Where hops were searched, it then settled, step by step, into any lower minimum that it reaches with its electrons kept, either over less than 0.2 eV or, if that minimum is no hop away, by a way no higher than its lowest hop. Values are for the settled form unless they say otherwise. A vacancy lies at that O site of the perfect film which is left over when all O are matched to those by the least movement, so it can move while trapped electrons stay on some of the same metals. An ionised one often settles at another site, and its main level then includes that move. Annealing, which wasn't done, would let an ionised one find lower sites and the glass close up further about it, and so raise its levels. A hop moves an O or H by over 1.5 Å to another site, or changes what an H is bonded to. It keeps any trapped electrons at every minimum and saddle on its way, and in r²SCAN has a barrier back of at least 0.15 eV. Its barrier is r²SCAN's highest saddle over the start, with no zero-point energy or correction for images. Where it has several, those within 0.1 eV of that one were tested too, and some lower ones, as where its prefactor is large. Its rate adds the waiting time over any of them that lengthens the wait by a quarter or more in some method. An untested one may still be the slowest. A rate is along that one way, and counts no time in any minimum but the start. A hop's end may fall further. A single hop may be undone, so these aren't the activation energies of diffusion. Climbing-image nudged elastic bands (NEBs) ran towards the likeliest neighbouring minima. A saddle was sought at each hump, and any that converged was relaxed down both sides, until saddles, or NEBs with no hump, joined the two ends, or a few rounds had run. The lowest hops found are given, with each sort of end in turn. Rates are from harmonic transition-state theory with quantum modes and no thermal expansion, times Skodje and Truhlar's tunnelling factor for a parabolic barrier. A prefactor is one saddle's rate divided by exp(−barrier/kT), so it includes the zero-point energy, which the barrier leaves out. Every method's rate has r²SCAN's prefactor, in which any other mode within 15 cm⁻¹ of zero counts as 15. The modes are the whole cell's, at the lower cutoff. Structures and charges are r²SCAN's. In, Ga and Zn count as bonded to O within 2.65, 2.35 and 2.5 Å, and to H within 2.45, 2.2 and 2.25. A bond to O is broken or made if it passes that by 0.15 Å on both sides. Coordinates are in Å from the O, the vacant site, the H or the middle of two H.", "film's_making": "The film is modelled by 8 cubic, periodic and stoichiometric cells of 168 atoms, with no surface and no hydrogen of their own. A learned potential cooled each from a melt, at 10 K/ps from 1,900 to 700 K, at no pressure. r²SCAN relaxed the cells to zero pressure, though a cube keeps a shear stress of about 1 GPa, and aged them: it put a vacancy (neutral, and +2) or a proton at each O, or a hydride beside each metal atom, relaxed, undid that and relaxed again, and kept any form that was over 0.04 eV lower with no O–O or metal–metal bond. A wider search can still find lower ones. A sputtered or ALD film isn't made so, and its structure may differ.", "known_errors": "At 34 sites r²SCAN's search was repeated with twice the effort and another seed. Of their 50 lowest barriers, 37 stayed within 0.05 eV. The rest moved by a median of 24%, and three several-fold, mostly as the defect began in another form. At the full cutoff and with opposite finite differences, 12 hops' r²SCAN prefactors moved by 0.08 of a decade (root mean square; 20%), but the harmonic approximation itself wasn't tested. Converged again in cells eight times as large, in r²SCAN at the lower cutoff, 61 barriers moved by 0.10 eV (root mean square; 12% of their mean), and most where the defect rearranges the film widely. Nine more had saddles whose filled level lay over r²SCAN's conduction edge or within 0.3 eV of it, and at least four of those ionised. Even with their electrons kept at the defect, the nine fell by 25% on average (17% in HSE06 at those structures), and two by over 75%. At the same structures, 31 r²SCAN barriers differed in VASP by 0.05 eV (root mean square; 6%). Against the RPA at the same structures, 36 barriers of defects with H were on average 12% lower in r²SCAN, and 7 to 8% in HSE06 and DD-PBE0, while HISS's scattered by 12%. For 24 of bare vacancies, the root mean square difference was 5% in HSE06 and DD-PBE0, 10% in r²SCAN and 14% in HISS. ", "lab_check": "We found no measured barrier or rate that is known to be this defect's, so these values are unchecked. Models of films' anneals and transistors' drift that were built on like calculations have missed their tests against measurements.", "cell": {"atoms": "Ga48 Zn24 O96", "side_Å": 12.94, "film's_density_g/cm³": 5.08}, "site": "cell 8, site 148 (Ga2Zn), an O that was chosen at random, apart from its cell's others", "charges": [{"charge": "+2", "start": {"vacant_O_site_in_the_perfect_film": {"its_metals_(and_how_many_O_each_has)": "Ga at 1.83 Å (4 O), Ga at 1.94 Å (5 O), Zn at 2.09 Å (4 O)", "Bader_charge_e": -1.34, "electron's_potential_energy_over_the_mean_at_O_eV": 0.29}}, "search": "12 relaxations at neighbouring places, 17 NEBs and 20 saddles", "hops": [{"hop": "the vacancy moves", "saddles_on_the_way": 2, "at_the_highest": "a rearrangement on the way", "film's_change": {"furthest_move": "O by 1.71 Å", "move_over_0.5_Å": "2 O and 1 Ga", "bonds_broken": "3 Ga–O and 2 Zn–O", "bonds_made": "2 Ga–O"}, "saddle": {"its_unstable_mode_moves_most": "Ga", "moving_O's_metals": "Ga at 1.82 Å (4 O), Zn at 1.96 Å (4 O), Ga at 2.19 Å (5 O)", "atoms_within_3.5_Å_of_the_moving_O_xyz": "O 0.00 0.00 0.00; Ga -0.68 0.60 -1.58; Zn 1.64 -0.88 0.64; Ga -2.06 -0.52 0.54; O -2.36 0.79 -0.78; Ga -0.09 0.87 2.67; O -1.64 -0.03 2.32; O 0.94 -2.48 1.23; O -1.93 -2.23 -0.25; O -0.85 -0.86 -2.83; O 1.50 0.11 2.86; Zn -0.50 -3.29 0.26; O -0.14 3.37 -0.39; O -0.57 1.92 -2.80; O 3.43 -0.31 0.63", "imaginary_wavenumber_cm⁻¹": 98}, "end": {"metals_about_the_emptied_site": "Ga2Zn"}, "end_over_the_start_eV": {"r²SCAN": 0.29, "HSE06": 0.33, "DD-PBE0": 0.33, "HISS": 0.27, "HSE06, relaxed": 0.31}, "barrier_eV": {"r²SCAN": 1.08, "HSE06": 1.15, "DD-PBE0": 1.17, "HISS": 1.15, "HSE06, relaxed": 1.16}, "barrier's_range_across_methods": {"eV": 0.1, "percent_of_their_mean": 8}, "zero-point_change_eV": -0.01, "other_saddles_that_slow_it": [{"over_r²SCAN's_highest_eV": {"r²SCAN": -0.01, "HSE06": -0.02, "DD-PBE0": -0.01, "HISS": 0.01}, "imaginary_wavenumber_cm⁻¹": 144, "zero-point_change_eV": -0.02, "prefactor_THz": {"100 °C": 110.0, "250 °C": 110.0, "400 °C": 120.0}}], "rates": {"100 °C": {"prefactor_THz": 25.0, "log10_of_the_rate_per_second": {"r²SCAN": -1.2, "HSE06": -2.2, "DD-PBE0": -2.5, "HISS": -2.3, "HSE06, relaxed": -2.3}, "range_in_decades": 1.3}, "250 °C": {"prefactor_THz": 28.0, "log10_of_the_rate_per_second": {"r²SCAN": 3.0, "HSE06": 2.3, "DD-PBE0": 2.1, "HISS": 2.2, "HSE06, relaxed": 2.2}, "range_in_decades": 0.9}, "400 °C": {"prefactor_THz": 30.0, "log10_of_the_rate_per_second": {"r²SCAN": 5.3, "HSE06": 4.8, "DD-PBE0": 4.6, "HISS": 4.7, "HSE06, relaxed": 4.7}, "range_in_decades": 0.7}}, "notes": ["Its rates count the other saddle given too, while the barrier and the prefactor beside them are those of r²SCAN's highest alone. A height over it is from single points at both saddles, as the search left them, with spin tested only at a narrow gap. Relaxed HSE06 takes HSE06's."]}, {"hop": "the vacancy moves", "saddles_on_the_way": 3, "at_the_highest": "a rearrangement on the way", "film's_change": {"furthest_move": "O by 2.23 Å", "move_over_0.5_Å": "3 O, 5 Ga and 2 Zn", "bonds_broken": "5 Ga–O and 1 Zn–O", "bonds_made": "6 Ga–O and 1 Zn–O"}, "saddle": {"its_unstable_mode_moves_most": "Ga", "moving_O's_metals": "Ga at 1.92 Å (5 O), Zn at 1.94 Å (4 O), Ga at 1.95 Å (5 O)", "atoms_within_3.5_Å_of_the_moving_O_xyz": "O 0.00 0.00 0.00; Ga -1.66 0.72 0.64; Zn 0.60 -1.84 0.13; Ga 0.23 1.04 -1.63; O -1.45 1.79 -0.93; O -0.69 0.68 2.38; O 2.10 0.40 -1.73; O 2.27 -1.43 1.03; Ga 0.90 1.53 2.31; O -0.13 -0.31 -2.95; Zn 3.01 -0.19 -0.17; O -3.05 -0.47 0.21; O 1.34 -2.47 -1.67; Ga 1.58 -1.04 -2.79", "imaginary_wavenumber_cm⁻¹": 72}, "end": {"metals_about_the_emptied_site": "Ga2Zn"}, "end_over_the_start_eV": {"r²SCAN": 0.82, "HSE06": 0.87, "DD-PBE0": 0.93, "HISS": 1.09, "HSE06, relaxed": 0.87}, "barrier_eV": {"r²SCAN": 1.22, "HSE06": 1.28, "DD-PBE0": 1.34, "HISS": 1.51, "HSE06, relaxed": 1.28}, "barrier's_range_across_methods": {"eV": 0.29, "percent_of_their_mean": 22}, "zero-point_change_eV": -0.04, "rates": {"100 °C": {"prefactor_THz": 12.0, "log10_of_the_rate_per_second": {"r²SCAN": -3.4, "HSE06": -4.2, "DD-PBE0": -5.1, "HISS": -7.3, "HSE06, relaxed": -4.3}, "range_in_decades": 3.9}, "250 °C": {"prefactor_THz": 9.8, "log10_of_the_rate_per_second": {"r²SCAN": 1.2, "HSE06": 0.7, "DD-PBE0": 0.0, "HISS": -1.6, "HSE06, relaxed": 0.6}, "range_in_decades": 2.8}, "400 °C": {"prefactor_THz": 9.1, "log10_of_the_rate_per_second": {"r²SCAN": 3.8, "HSE06": 3.4, "DD-PBE0": 2.9, "HISS": 1.6, "HSE06, relaxed": 3.4}, "range_in_decades": 2.2}}}, {"hop": "the vacancy moves", "saddles_on_the_way": 3, "film's_change": {"furthest_move": "O by 3.12 Å", "move_over_0.5_Å": "6 O, 3 Ga and 3 Zn", "bonds_broken": "3 Ga–O and 5 Zn–O", "bonds_made": "5 Ga–O and 3 Zn–O"}, "saddle": {"its_unstable_mode_moves_most": "O", "moving_O's_metals": "Ga at 1.79 Å (4 O), Zn at 1.95 Å (4 O)", "atoms_within_3.5_Å_of_the_moving_O_xyz": "O 0.00 0.00 0.00; Ga -0.88 -0.08 1.56; Zn 0.86 -1.68 -0.51; Zn 1.93 -0.28 1.63; O 0.13 -1.48 -2.27; Ga -1.51 -0.61 -2.29; O -1.16 1.72 1.90; O 2.62 -1.19 0.13; O 0.43 -0.47 2.81; O -1.34 2.65 -1.05; O -2.33 -1.23 1.75; Ga -0.86 3.05 0.71; O 0.30 -3.21 0.51; O 1.14 1.87 -2.61; O -3.12 -0.34 -1.33; Zn 2.64 1.65 -1.54", "imaginary_wavenumber_cm⁻¹": 151}, "end": {"metals_about_the_emptied_site": "GaZn2"}, "end_over_the_start_eV": {"r²SCAN": 0.63, "HSE06": 0.66, "DD-PBE0": 0.66, "HISS": 0.64, "HSE06, relaxed": 0.66}, "barrier_eV": {"r²SCAN": 1.23, "HSE06": 1.27, "DD-PBE0": 1.29, "HISS": 1.31, "HSE06, relaxed": 1.28}, "barrier's_range_across_methods": {"eV": 0.08, "percent_of_their_mean": 6}, "zero-point_change_eV": 0.02, "rates": {"100 °C": {"prefactor_THz": 1.9, "log10_of_the_rate_per_second": {"r²SCAN": -4.3, "HSE06": -4.9, "DD-PBE0": -5.2, "HISS": -5.4, "HSE06, relaxed": -4.9}, "range_in_decades": 1.1}, "250 °C": {"prefactor_THz": 2.2, "log10_of_the_rate_per_second": {"r²SCAN": 0.5, "HSE06": 0.1, "DD-PBE0": -0.1, "HISS": -0.3, "HSE06, relaxed": 0.1}, "range_in_decades": 0.8}, "400 °C": {"prefactor_THz": 2.3, "log10_of_the_rate_per_second": {"r²SCAN": 3.2, "HSE06": 2.8, "DD-PBE0": 2.7, "HISS": 2.6, "HSE06, relaxed": 2.8}, "range_in_decades": 0.6}}}]}, {"charge": "0", "start": {"vacant_O_site_in_the_perfect_film": {"its_metals_(and_how_many_O_each_has)": "Ga at 1.83 Å (4 O), Ga at 1.94 Å (5 O), Zn at 2.09 Å (4 O)", "Bader_charge_e": -1.34, "electron's_potential_energy_over_the_mean_at_O_eV": 0.29}, "trapped_electrons": {"of_the_highest_filled_level": "Ga with 3 O has 28% (and gains 0.89 e), Zn with 3 O has 16% (and gains 0.26 e)", "closest_of_those_metals": "Ga–Zn at 2.46 Å, against 3.17 in the perfect film"}}, "search": "13 relaxations at neighbouring places, 22 NEBs and 26 saddles", "ionising": "It can give electrons to the conduction band. In r²SCAN the lowest such way found has its top 1.25 eV over the start. That is only an upper bound, and has no rate, since the band lies well over its true edge at this k-point. That way is lower than any hop that was found at this charge, so in r²SCAN it would probably ionise first.", "hops": [{"hop": "the vacancy moves", "saddles_on_the_way": 1, "film's_change": {"furthest_move": "O by 2.47 Å", "move_over_0.5_Å": "2 O and 1 Ga", "bonds_broken": "2 Ga–O", "bonds_made": "1 Ga–O and 1 Zn–O"}, "saddle": {"its_unstable_mode_moves_most": "O", "moving_O's_metals": "Ga at 1.85 Å (4 O), Ga at 1.86 Å (4 O), Ga at 2.31 Å (4 O)", "atoms_within_3.5_Å_of_the_moving_O_xyz": "O 0.00 0.00 0.00; Ga -1.04 -1.34 0.75; Ga 0.81 -0.34 -1.64; Ga 1.27 -0.07 1.92; O -0.29 -1.05 2.45; Zn -0.37 2.66 0.63; Ga -2.53 0.13 -1.60; O 0.77 1.15 -2.66; O 1.07 1.84 2.20; O -0.65 -3.00 -0.05; O 2.43 -1.24 -1.45; O 1.29 2.82 -0.29; O 0.27 -1.79 -2.77; O -2.79 -1.93 0.80", "imaginary_wavenumber_cm⁻¹": 289}, "end": {"trapped_electrons": {"of_the_highest_filled_level": "Ga with 3 O has 19% (and gains 0.65 e), Ga with 3 O has 19% (and gains 0.59 e)", "closest_of_those_metals": "Ga–Ga at 2.54 Å, against 3.19 in the perfect film"}, "metals_about_the_emptied_site": "Ga3"}, "end_over_the_start_eV": {"r²SCAN": 0.36, "HSE06": 0.38, "DD-PBE0": 0.4, "HISS": 0.41, "HSE06, relaxed": 0.38}, "barrier_eV": {"r²SCAN": 1.83, "HSE06": 2.0, "DD-PBE0": 2.12, "HISS": 2.27, "HSE06, relaxed": 1.99}, "barrier's_range_across_methods": {"eV": 0.45, "percent_of_their_mean": 22}, "zero-point_change_eV": -0.08, "rates": {"100 °C": {"prefactor_THz": 640.0, "log10_of_the_rate_per_second": {"r²SCAN": -9.9, "HSE06": -12.2, "DD-PBE0": -13.8, "HISS": -15.9, "HSE06, relaxed": -12.0}, "range_in_decades": 6.0}, "250 °C": {"prefactor_THz": 480.0, "log10_of_the_rate_per_second": {"r²SCAN": -2.9, "HSE06": -4.6, "DD-PBE0": -5.7, "HISS": -7.2, "HSE06, relaxed": -4.4}, "range_in_decades": 4.3}, "400 °C": {"prefactor_THz": 420.0, "log10_of_the_rate_per_second": {"r²SCAN": 0.9, "HSE06": -0.3, "DD-PBE0": -1.2, "HISS": -2.4, "HSE06, relaxed": -0.2}, "range_in_decades": 3.3}}, "notes": ["At the saddle, in r²SCAN, HSE06, DD-PBE0, HISS and relaxed HSE06, two electrons are unpaired, though the structure was found without spin."]}]}], "note_on_the_runs": "A run of rough relaxations has up to four, with the time of all and the steps of the longest.", "run_times": ["rough r²SCAN relaxations of a search, in our DFT code, 7 runs (167 atoms): 78 to 838 s each on 4 vCPUs (AMD EPYC, Intel Xeon).", "rough r²SCAN bands, with their saddles and descents, in our DFT code, 39 runs (167 atoms): 219 to 4,708 s each on 4 vCPUs (AMD EPYC, Intel Xeon).", "r²SCAN saddle search and single point, in our DFT code, 5 runs (167 atoms): 243 to 816 s each on 8 vCPUs (AMD EPYC, Intel Xeon).", "single points in HSE06, DD-PBE0, HISS, with the search for lower states, in our DFT code, 8 runs (167 atoms): 46 to 186 s each on one H100.", "HSE06 saddle search and single point, in our DFT code, 3 runs (167 atoms): 28 to 30 s each on one H100.", "r²SCAN relaxation and single point, in our DFT code, 4 runs (167 atoms): 196 to 405 s each on 8 vCPUs (AMD EPYC, Intel Xeon).", "HSE06 relaxation and single point, in our DFT code, 4 runs (167 atoms): 21 to 28 s each on one H100.", "the whole cell's rough r²SCAN force constants, by finite differences, in our DFT code, 6 runs (167 atoms): 4,551 to 17,712 s each on 16 vCPUs (AMD EPYC, Intel Xeon).", "HSE06 saddle search and single point, in our DFT code (167 atoms): 4,590 s on 16 vCPUs (Intel Xeon).", "the whole cell's rough r²SCAN force constants, by finite differences, in our DFT code (167 atoms): 168 s on one H100.", "single points in r²SCAN, HSE06, DD-PBE0, HISS, with the search for lower states, in our DFT code, 2 runs (167 atoms): 40 s each on one H100."]}